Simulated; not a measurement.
{"formula": "LuB12H12", "space_group": "C2/c", "property": "magnetic ground state among collinear orders", "method": {"name": "r²SCAN", "program": "dft", "known_error": "On insulators without a U in our tests, it told rightly whether a magnet has a net moment or is an antiferromagnet in 124 of 135, missed measured ordered moments by 0.4 μB on average, and gave an order to 9 of 22 that really have none. Its competing phases and elements may have used any of our builds. Put on one zero, their energies agreed within 0.13 meV per atom in nine of ten, but about one magnetic run in fifty ended in another state."}, "notes": ["The moments are spins alone, and a site's is that within a sphere whose radius is about 0.4 of its atom's shortest bond."], "caution": "Some of these results are doubtful; see the notes after them.", "structure": {"cell": {"a": 6.569, "b": 12.151, "c": 12.526, "beta": 91.61}, "sites": [["Lu", "4e", 0, 0.1944, 0.25], ["B", "8f", 0.0422, 0.1386, 0.8857], ["B", "8f", 0.0881, 0.0211, 0.8045], ["B", "8f", 0.09, 0.2565, 0.8046], ["B", "8f", 0.1616, 0.211, 0.6767], ["B", "8f", 0.1648, 0.0655, 0.6751], ["B", "8f", 0.2416, 0.1385, 0.7932], ["H", "8f", 0.0749, 0.1392, -0.0206], ["H", "8f", 0.0857, 0.3585, 0.1717], ["H", "8f", 0.155, 0.0614, 0.3468], ["H", "8f", 0.1652, 0.3386, 0.8426], ["H", "8f", 0.2176, 0.4841, 0.3765], ["H", "8f", 0.2166, 0.2398, 0.3782]], "relaxed_in": "r²SCAN", "starting_structure": "a guess, made by putting other elements into another crystal's structure, and relaxing or resizing it with learned potentials"}, "values": {"magnetic_order": "antiferromagnetic", "kind_of_order_is_decided_in_this_method": true, "net_moment_μB_per_formula_unit": 0.0, "site_moments_μB": {"Lu": [0.18, -0.18]}, "list_of_orders": [{"order": "the ground state's order (spins opposed in none of the Lu–Lu pairs at 6.57 Å, none at 6.91 Å and all at 7.12 Å)", "energy_meV_per_magnetic_atom": -7.9}, {"order": "spins opposed in all of the Lu–Lu pairs at 6.57 Å, half at 6.91 Å and half at 7.12 Å", "energy_meV_per_magnetic_atom": -7.4}, {"order": "spins opposed in none of the Lu–Lu pairs at 6.57 Å, all at 6.91 Å and all at 7.12 Å", "energy_meV_per_magnetic_atom": -7.1}, {"order": "spins opposed in all of the Lu–Lu pairs at 6.57 Å, half at 6.91 Å and all at 7.12 Å", "energy_meV_per_magnetic_atom": -7.0}, {"order": "parallel spins", "energy_meV_per_magnetic_atom": 0}]}, "ground_state": {"method": "r²SCAN", "program": "dft", "energy_above_hull_meV_per_atom": 0}, "notes_on_the_results": {"notes": ["By their coarse meshes of k-points, the list's energies can be several meV off.", "The crystal's relaxation moved far from the starting structure.", "Spins are parallel out to 6.91 Å, and opposed in all of the Lu–Lu pairs at 7.12 Å and in all at 7.28 Å. The spins form alternating (001) layers, 6.3 Å apart. With its spins parallel, the net moment is 1.00 μB per formula unit, which counts the spin outside the spheres too.", "This is the lowest state found from 15 collinear starts. The list's distances and energies, per Lu, are from rougher runs with fewer k-points, on the structure relaxed from parallel spins. With the two compared states relaxed and with the full k-points, this state lies 8.7 meV per Lu below parallel spins. The list leaves out further states, from −6.6 up.", "Where a spin is spread over several atoms, as here, the gap in r²SCAN was typically about half of HSE06's in our tests."]}}